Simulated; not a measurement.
{"property": "how strain changes a point defect's energies", "host": "silicon", "formula": "Si", "defect": "Pt on a site of Si paired with Sb on a site of Si", "symbol": "Pt_Si–Sb_Si", "method": "Plane-wave PAW DFT in our DFT code, in a supercell of 256 sites with one k-point away from Γ, Gaussian smearing of 0.01 eV and no symmetry, at 0 K and without vibrations, dispersion or spin–orbit coupling. Each charge starts from its own lowest site, structure and spin, which a search of many sites, rebonded shapes and random moves had found in r²SCAN and HSE06, without strain and with an older build. Other low shapes or spins were tried again here, and any that came lower was taken. HSE06 relaxed the atoms to 0.005 eV/Å without strain, and to 0.01 at each strain of the series. DD-r²SCAN and r²SCAN each moved the atoms again, without strain. Each method has its own lattice and elastic constants, and its cutoff's middle is 390 eV in HSE06, 570 eV in DD-r²SCAN and 570 eV in r²SCAN. DD-r²SCAN is a dielectric-dependent global hybrid on r²SCAN, whose 8.5% of exact exchange is the inverse of r²SCAN's optical permittivity. G₀W₀ gives only the slope of the host's gap, on r²SCAN's orbitals and lattice and among 6×6×6 k-points, and warned that its gap or screening isn't converged. Each relaxed cell was searched for lower electronic states, with an open shell's net spin held. A strained one starts from the unstrained structure and magnetic order, so another form may come lower under strain. Dipoles come from the stress less the perfect supercell's, averaged over the defect's own symmetry. Charged formation energies have Kumagai and Oba's correction, with r²SCAN's static permittivity and its slope in the strain. Their dipoles take the band edge's own slope, in place of the program's estimated offset.", "known_error": "Against measurements, and as a share of their mean size, HSE06 missed the volumes of 12 dopants in Si, Ge, GaAs and diamond by 20% on average, the pressure shifts of 16 levels in Si, Ge, GaAs and InP by 19%, and the traceless dipoles of 6 defects in Si and diamond by 26%, with every clear sign right. Most of those levels' shifts are largely the band's own. No other host was checked, and so no oxide or nitride.", "definitions": "Strain and stress are positive in tension. The conventional cell's a lies along x and its b in the plane of x and y, and tensors are listed as xx, yy, zz, yz, xz and xy. The elastic dipole is minus the formation energy's slope in the strain, with the atoms' chemical potentials fixed. The relaxation volume is that energy's slope in the pressure, where 1 Å³ is 6.24 meV/GPa. It's the crystal's change of volume at a fixed number of sites. An atom's listed neighbours are only its nearest, and may leave out bonds that are over about a tenth longer. A charged defect's values depend on where its electrons go, and have the Fermi level tied to the valence band's top unless they name the conduction band. Where a strain splits either edge, dipoles and slopes take its mean, while the series takes the highest valence state and the lowest conduction one. Under biaxial strain the crystal is a film on the named plane with a free face, and under uniaxial stress a bar along the named direction with free sides, both by linear elasticity. Slopes are for the printed orientation under each equivalent plane or direction. The series takes at each sign the one that lowers the energy most, as if the defect could turn. Each charge is oriented and turned by itself, so the difference of two charges' printed slopes needn't be a level's.", "notes": ["At the charge 0: Another spin lay close in the search, so the spin is uncertain.", "At the charge -1: Another spin lay close in the search, so the spin is uncertain."], "host_crystal": {"space_group": "Fd-3m", "a_b_c_Å": {"HSE06": [5.439, 5.439, 5.439], "DD-r²SCAN": [5.438, 5.438, 5.438], "r²SCAN": [5.444, 5.444, 5.444]}, "volume_per_atom_Å3": {"HSE06": 20.11, "DD-r²SCAN": 20.1, "r²SCAN": 20.17}, "bulk_modulus_GPa": {"HSE06": 98, "DD-r²SCAN": 99, "r²SCAN": 97}, "elastic_constants_in_HSE06_GPa": {"C11": 169, "C12": 63, "C44": 81}, "band_gap_eV": {"HSE06": 1.14, "DD-r²SCAN": 1.13, "r²SCAN": 0.77}, "gap_under_pressure_meV_per_GPa": {"HSE06": -17.8, "DD-r²SCAN": -17.0, "r²SCAN": -17.7, "G₀W₀": -15.4}, "dipole_to_add_per_unit_charge_for_the_conduction_band_in_HSE06_eV": [-1.7, -1.7, -1.7, 0.0, 0.0, 0.0]}, "states": [{"charge": 1, "net_spin_μB": 0, "structure_in_HSE06": {"point_group_within_0.04_Å": "3m", "in_words": "One Sb has 3 Si at 2.53 Å and 1 Pt at 2.56 Å, and lies 0.24 Å from a site of Si, which in the perfect crystal has 4 neighbours at a mean 2.35 Å. One Pt has 3 Si at 2.33 Å and 1 Sb at 2.56 Å, and lies on a site of Si, which in the perfect crystal has 4 neighbours at a mean 2.35 Å.", "nearest_atoms_Å": ["Pt -0.74 0.74 0.74", "Sb 0.74 -0.74 -0.74", "Si 0.44 2.15 2.16", "Si -2.16 2.15 -0.44", "Si -2.16 -0.44 2.16", "Si -0.84 -2.13 -2.13", "Si 2.13 0.84 -2.13", "Si 2.13 -2.13 0.84"]}, "Bader_charges_and_volumes_in_HSE06": "Sb -0.31 e and 28.9 Å³; Pt -1.61 e and 29.6 Å³", "elastic_dipole_eV": {"HSE06": [6.0, 6.0, 6.0, 5.7, -5.7, -5.7], "DD-r²SCAN": [6.2, 6.2, 6.2, 5.7, -5.7, -5.7], "r²SCAN": [6.3, 6.3, 6.3, 5.6, -5.6, -5.6]}, "relaxation_volume_Å3": {"HSE06": 9.8, "DD-r²SCAN": 10.1, "r²SCAN": 10.5}, "relaxation_volume_with_the_Fermi_level_at_the_conduction_band_Å3": {"HSE06": 6.9, "DD-r²SCAN": 7.4, "r²SCAN": 7.7}, "slopes_of_the_formation_energy": {"meV_per_%_of_biaxial_strain": {"(0 0 1), (0 1 0), (1 0 0)": {"HSE06": -75, "DD-r²SCAN": -79, "r²SCAN": -80}}, "meV_per_%_of_strain_under_uniaxial_stress": {"[1 1 0], [1 0 1], [0 1 -1]": {"HSE06": 26, "DD-r²SCAN": 24, "r²SCAN": 22}, "[1 -1 0], [1 0 -1], [0 1 1]": {"HSE06": -96, "DD-r²SCAN": -98, "r²SCAN": -97}}}}, {"charge": 0, "net_spin_μB": 1, "structure_in_HSE06": {"point_group_within_0.04_Å": "m", "in_words": "One Sb has 3 Si at 2.51 to 2.53 Å and 1 Pt at 2.55 Å, and lies 0.18 Å from a site of Si, which in the perfect crystal has 4 neighbours at a mean 2.35 Å. One Pt has 3 Si at 2.30 to 2.32 Å and 1 Sb at 2.55 Å, and lies on a site of Si, which in the perfect crystal has 4 neighbours at a mean 2.35 Å. The largest moments, in μB, are 0.24 on Pt, 0.13 on Si and 0.13 on Si.", "nearest_atoms_Å": ["Pt -0.74 0.74 0.73", "Sb 0.74 -0.74 -0.73", "Si -2.13 2.13 -0.47", "Si 0.54 2.19 2.00", "Si -2.19 -0.54 2.00", "Si 2.17 -2.17 0.77", "Si -0.81 -2.13 -2.17", "Si 2.13 0.81 -2.17"]}, "Bader_charges_and_volumes_in_HSE06": "Sb -0.24 e and 28.5 Å³; Pt -1.71 e and 29.9 Å³", "elastic_dipole_eV": {"HSE06": [8.3, 8.3, 2.3, 4.9, -4.9, -2.4], "DD-r²SCAN": [8.4, 8.4, 2.6, 5.0, -5.0, -2.3], "r²SCAN": [8.5, 8.5, 2.7, 4.8, -4.8, -2.4]}, "relaxation_volume_Å3": {"HSE06": 10.3, "DD-r²SCAN": 10.5, "r²SCAN": 10.8}, "slopes_of_the_formation_energy": {"meV_per_%_of_biaxial_strain": {"(0 0 1)": {"HSE06": -149, "DD-r²SCAN": -149, "r²SCAN": -150}, "(0 1 0), (1 0 0)": {"HSE06": -44, "DD-r²SCAN": -49, "r²SCAN": -49}}, "meV_per_%_of_strain_under_uniaxial_stress": {"[1 1 0]": {"HSE06": -44, "DD-r²SCAN": -45, "r²SCAN": -45}, "[1 -1 0]": {"HSE06": -96, "DD-r²SCAN": -95, "r²SCAN": -96}, "[1 0 -1], [0 1 1]": {"HSE06": -73, "DD-r²SCAN": -76, "r²SCAN": -74}, "[1 0 1], [0 1 -1]": {"HSE06": 31, "DD-r²SCAN": 30, "r²SCAN": 27}}}}, {"charge": -1, "net_spin_μB": 0, "structure_in_HSE06": {"point_group_within_0.04_Å": "m", "in_words": "One Pt has 3 Si at 2.29 to 2.30 Å and 1 Sb at 2.55 Å, and lies 0.21 Å from a site of Si, which in the perfect crystal has 4 neighbours at a mean 2.35 Å. One Sb has 3 Si at 2.51 to 2.54 Å and 1 Pt at 2.55 Å, and lies on a site of Si, which in the perfect crystal has 4 neighbours at a mean 2.35 Å.", "nearest_atoms_Å": ["Pt -0.73 0.73 -0.75", "Sb 0.73 -0.73 0.75", "Si -2.04 2.04 0.58", "Si -2.21 -0.68 -1.80", "Si 0.68 2.21 -1.80", "Si 2.21 -2.21 -0.63", "Si -0.74 -2.15 2.25", "Si 2.15 0.74 2.25"]}, "elastic_dipole_eV": {"HSE06": [9.9, 9.9, -1.0, -3.9, 3.9, 1.5], "DD-r²SCAN": [10.0, 10.0, -0.6, -4.0, 4.0, 1.6], "r²SCAN": [9.9, 9.9, -0.5, -3.8, 3.8, 1.5]}, "relaxation_volume_Å3": {"HSE06": 10.3, "DD-r²SCAN": 10.5, "r²SCAN": 10.7}, "relaxation_volume_with_the_Fermi_level_at_the_conduction_band_Å3": {"HSE06": 13.1, "DD-r²SCAN": 13.2, "r²SCAN": 13.5}, "slopes_of_the_formation_energy": {"meV_per_%_of_biaxial_strain": {"(0 0 1)": {"HSE06": -205, "DD-r²SCAN": -204, "r²SCAN": -202}, "(0 1 0), (1 0 0)": {"HSE06": -16, "DD-r²SCAN": -21, "r²SCAN": -22}}, "meV_per_%_of_strain_under_uniaxial_stress": {"[1 1 0]": {"HSE06": -112, "DD-r²SCAN": -112, "r²SCAN": -110}, "[1 -1 0]": {"HSE06": -80, "DD-r²SCAN": -79, "r²SCAN": -79}, "[1 0 -1], [0 1 1]": {"HSE06": 34, "DD-r²SCAN": 33, "r²SCAN": 30}, "[1 0 1], [0 1 -1]": {"HSE06": -49, "DD-r²SCAN": -53, "r²SCAN": -51}}}}], "levels": [{"transition": "(+1/0)", "above_the_valence_band_eV": {"HSE06": 0.58, "DD-r²SCAN": 0.54, "r²SCAN": 0.39}, "growth_of_its_distance_from_the_valence_band_meV_per_GPa": {"HSE06": 3, "DD-r²SCAN": 3, "r²SCAN": 2}, "growth_of_its_distance_from_the_conduction_band_meV_per_GPa": {"HSE06": -21, "DD-r²SCAN": -20, "r²SCAN": -20}}, {"transition": "(0/-1)", "above_the_valence_band_eV": {"HSE06": 0.93, "DD-r²SCAN": 0.93, "r²SCAN": 0.74}, "growth_of_its_distance_from_the_valence_band_meV_per_GPa": {"HSE06": 0, "DD-r²SCAN": 0, "r²SCAN": -1}, "growth_of_its_distance_from_the_conduction_band_meV_per_GPa": {"HSE06": -18, "DD-r²SCAN": -17, "r²SCAN": -17}}], "agreement_of_the_methods": "Each of the defect's volumes and slopes has 3 methods. Of the 22 that aren't close to zero, they agree on every sign, and their range is a median 5% of the largest size. With r²SCAN in VASP at 600 eV, on the same lattice, elastic constants and k-points, the relaxation volume of the charge 0 is 11.0 Å³ against 10.8, which differs by 1% of the host's volume per atom. Its dipole's components change by up to 0.1 eV and its principal values by 0.1, of at most 14.6.", "series_in_HSE06": {"hydrostatic_pressure": {"volume_change_%": [-1.5, 0.0, 1.5], "pressure_GPa": [1.52, 0.0, -1.42], "band_gap_eV": [1.109, 1.136, 1.162], "charge_+1": {"change_in_formation_energy_meV": [91, 0, -89], "the_same_at_the_conduction_band_meV": [64, 0, -63], "mean_distance_from_Sb_to_its_3_nearest_Si_Å": [2.517, 2.528, 2.539], "mean_distance_from_Pt_to_its_3_nearest_Si_Å": [2.318, 2.326, 2.335]}, "charge_0": {"change_in_formation_energy_meV": [95, 0, -94], "mean_distance_from_Sb_to_its_3_nearest_Si_Å": [2.513, 2.525, 2.536], "mean_distance_from_Pt_to_its_3_nearest_Si_Å": [2.304, 2.313, 2.321]}, "charge_-1": {"change_in_formation_energy_meV": [94, 0, -94], "mean_distance_from_Pt_to_its_3_nearest_Si_Å": [2.285, 2.292, 2.3], "mean_distance_from_Sb_to_its_3_nearest_Si_Å": [2.519, 2.531, 2.542]}, "(+1/0)_above_the_valence_band_eV": [0.582, 0.578, 0.573], "(0/-1)_above_the_valence_band_eV": [0.928, 0.929, 0.929]}, "biaxial_strain_on_(0 0 1)_unless_another_is_named": {"strain_%": [-2.0, -1.0, 0.0, 1.0, 2.0], "stress_GPa": [-3.92, -1.9, 0.0, 1.8, 3.49], "volume_change_per_unit_strain": 1.26, "band_gap_eV": [0.89, 1.015, 1.136, 0.965, 0.799], "rise_of_the_valence_top_beyond_its_mean_slope_meV": [97, 46, 0, 86, 169], "what_spin–orbit_coupling_would_add_to_that_rise_meV": [0, 0, 0, -14, -16], "charge_+1": {"change_in_formation_energy_meV": [58, 66, 0, -30, -92], "the_same_at_the_conduction_band_meV": [-188, -55, 0, -201, -429], "mean_distance_from_Sb_to_its_3_nearest_Si_Å": [2.525, 2.525, 2.528, 2.542, 2.556], "mean_distance_from_Pt_to_its_3_nearest_Si_Å": [2.319, 2.322, 2.326, 2.336, 2.345]}, "charge_0": {"plane": ["(0 1 0)", "(0 1 0)", null, "(0 0 1)", "(0 0 1)"], "change_in_formation_energy_meV": [-44, 1, 0, -169, -354], "mean_distance_from_Sb_to_its_3_nearest_Si_Å": [2.524, 2.518, 2.525, 2.539, 2.551], "mean_distance_from_Pt_to_its_3_nearest_Si_Å": [2.303, 2.307, 2.313, 2.322, 2.331]}, "charge_-1": {"plane": ["(0 1 0)", "(0 1 0)", null, "(0 0 1)", "(0 0 1)"], "change_in_formation_energy_meV": [-110, -43, 0, -299, -604], "mean_distance_from_Pt_to_its_3_nearest_Si_Å": [2.281, 2.287, 2.292, 2.3, 2.309], "mean_distance_from_Sb_to_its_3_nearest_Si_Å": [2.512, 2.522, 2.531, 2.543, 2.555]}, "(+1/0)_above_the_valence_band_eV": [0.476, 0.513, 0.578, 0.439, 0.315], "(0/-1)_above_the_valence_band_eV": [0.863, 0.885, 0.929, 0.798, 0.68]}, "uniaxial_stress_along_[1 1 0]_unless_another_is_named": {"strain_%": [-1.0, 0.0, 1.0], "stress_GPa": [-1.76, 0.0, 1.7], "volume_change_per_unit_strain": 0.59, "band_gap_eV": [1.027, 1.136, 1.048], "rise_of_the_valence_top_beyond_its_mean_slope_meV": [74, 0, 40], "what_spin–orbit_coupling_would_add_to_that_rise_meV": [-13, 0, -5], "charge_+1": {"direction": ["[1 1 0]", null, "[1 -1 0]"], "change_in_formation_energy_meV": [44, 0, -86], "the_same_at_the_conduction_band_meV": [-65, 0, -174], "mean_distance_from_Sb_to_its_3_nearest_Si_Å": [2.522, 2.528, 2.535], "mean_distance_from_Pt_to_its_3_nearest_Si_Å": [2.322, 2.326, 2.33]}, "charge_0": {"direction": ["[1 0 1]", null, "[1 -1 0]"], "change_in_formation_energy_meV": [-58, 0, -110], "mean_distance_from_Sb_to_its_3_nearest_Si_Å": [2.519, 2.525, 2.532], "mean_distance_from_Pt_to_its_3_nearest_Si_Å": [2.309, 2.313, 2.317]}, "charge_-1": {"direction": ["[1 0 -1]", null, "[1 1 0]"], "change_in_formation_energy_meV": [-136, 0, -151], "mean_distance_from_Pt_to_its_3_nearest_Si_Å": [2.288, 2.292, 2.297], "mean_distance_from_Sb_to_its_3_nearest_Si_Å": [2.523, 2.531, 2.537]}, "(+1/0)_above_the_valence_band_eV": [0.475, 0.578, 0.553], "(0/-1)_above_the_valence_band_eV": [0.852, 0.929, 0.888]}}, "run_times": ["HSE06 relaxation and search for lower states of the perfect supercell, in our DFT code (256 atoms): 30 s on one H200.", "HSE06 relaxation and search for lower states, in our DFT code, 4 runs (256 atoms): 45 to 132 s each on one H100.", "HSE06 relaxations and searches for lower states under strain of the perfect supercell, in our DFT code, 3 runs (256 atoms): 59 to 105 s each on one H100.", "HSE06 relaxations and searches for lower states under strain of the perfect supercell, in our DFT code, 4 runs (256 atoms): 56 to 65 s each on one H200.", "HSE06 relaxations and searches for lower states under strain, in our DFT code, 3 runs (256 atoms): 320 to 346 s each on one H100.", "r²SCAN relaxation and search for lower states of the perfect supercell, in our DFT code (256 atoms): 229 s on 16 vCPUs (AMD EPYC).", "r²SCAN relaxation, in our DFT code, 3 runs (256 atoms): 291 to 1,124 s each on 16 vCPUs (AMD EPYC 9755, Intel Xeon 6975P-C).", "HSE06 relaxation, in our DFT code, 4 runs (256 atoms): 21 to 50 s each on one H100.", "r²SCAN relaxation, in our DFT code (256 atoms): 720 s on 8 vCPUs (AMD EPYC 9755).", "DD-r²SCAN relaxation and search for lower states of the perfect supercell, in our DFT code (256 atoms): 62 s on one H200.", "DD-r²SCAN relaxation and search for lower states, in our DFT code, 3 runs (256 atoms): 80 to 107 s each on one H100.", "r²SCAN relaxation and search for lower states, in our DFT code, 3 runs (256 atoms): 724 to 1,007 s each on 16 vCPUs (AMD EPYC 9755, Intel Xeon 6975P-C)."]}